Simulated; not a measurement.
{"material": "Fm-3m KI(110) on I-42d CuGaSe₂(101)", "family": "junctions of semiconductors and insulators", "design": {"substrate": "CuGaSe2", "film": "KI", "fit": 1}, "method": "One abrupt interface between two stoichiometric slabs in vacuum, at 0 K, with the film strained to the substrate. Indices are on the axes of each space group's standard setting. Each crystal was relaxed beforehand in r²SCAN+rVV10 in VASP. The learned potential PET-MAD ranked its faces and endings, and with D3 chose the arrangement, and but for magnetic metals and some other magnets set the film's thinning and inner displacements and each slab's far face, which DFT holds as they are. r²SCAN+rVV10 in our DFT code (PAW, 480 eV, dipole correction) relaxed up to 6 Å on each side of the interface, and the same atoms of each slab alone, for up to three pairs of endings. The values are those of the pair with the highest work of separation less the cost of its two cuts, which is the potential's less what the bare slabs gain in DFT. Band edges are those of the unstrained bulk crystals in HSE06, plus any spin–orbit shift from r²SCAN in VASP, lined up by the atoms' potentials in each slab's middle, and followed to the interface along any field there.", "check_against_measurements": {"summary": "The valence offsets were compared with published measurements on 103 pairs, whatever face was measured, and the conduction offsets on 40, many of them derived from measured gaps. They were 0.91 and 0.93 eV off (root mean square). Half of the valence offsets were within 0.38 eV, but 19 missed by over 1 eV, and the worst by 3.9 eV. Sorted afterwards, those with a face that is said to be made neutral by a partly filled plane, or with a warning of a field, did no better than predicting no change, and those with a gap of over 6 eV were about 1.2 eV off. The work and the dipole are unchecked. About a fifth of the library was added after this comparison: most of its magnets, ordered alloys and semimetals, every crystal of over 24 atoms, and those with Pr, Nd or a noble gas.", "properties": {"valence offset": {"bar": "missed, with a mean error in a change of 0.92 eV, against a bar of 0.35 and 1.76 for predicting no change", "least_change_taken_as_resolved": "0.95 eV"}, "conduction offset": {"bar": "missed, with a mean error in a change of 0.70 eV, against a bar of 0.35 and 1.42 for predicting no change", "least_change_taken_as_resolved": "0.95 eV"}}}, "known_limit": "Our DFT code often warns that a k-mesh, which is shifted off Γ, lacks the crystal's symmetry. For 107 bulk crystals with that warning, the HSE06 gaps were within 0.1 eV of VASP's. Its effect on the slabs is untested.", "warnings": ["Nothing tests how far the two crystals would react in time, or whether this interface could be grown. Other faces, endings or oxygen contents can give very different values."], "caution": "Some of these results are doubtful; see the notes after them.", "substrate": {"formula": "CuGaSe2", "space_group": "I-42d", "lattice_lengths_A": [5.594, 5.594, 11.04], "face": "(101)", "cells_in_the_ending": 1, "outer_planes_before_relaxing": "Se, Ga at 0.6 Å, Se at 1.3 Å, Ga at 1.9 Å", "on_the_relaxed_bare_face": "each element's outermost atom lies at a depth of 0.0 Å for Se, 1.2 Å for Ga and 3.0 Å for Cu", "hse06_gap_eV": 1.36, "r2scan_rvv10_gap_without_spin_orbit_coupling_eV": 0.59, "spin_orbit_coupling_included": true, "bare_ionisation_energy_eV": 5.65, "bare_electron_affinity_eV": 4.28}, "film": {"formula": "KI", "space_group": "Fm-3m", "lattice_lengths_A": [7.013, 7.013, 7.013], "face": "(110)", "cells_in_the_ending": 1, "outer_planes_before_relaxing": "KI, KI at 2.5 Å", "on_the_relaxed_bare_face": "each element's outermost atom lies at a depth of 0.0 Å for I and 0.1 Å for K", "note": "The lattice lengths are the unstrained crystal's, and the bare levels the strained film's.", "hse06_gap_eV": 4.71, "r2scan_rvv10_gap_without_spin_orbit_coupling_eV": 4.57, "spin_orbit_coupling_included": true, "bare_ionisation_energy_eV": 5.99, "bare_electron_affinity_eV": 1.27}, "fit": "3 cells of KI(110) on 3 of CuGaSe₂(101), with [001] along [11-1], in 103.9 Å² and 168 atoms; the film is strained by +2.8% and −3.2% in the plane and −0.6% along its normal", "values": {"valence_offset_eV": -1.8, "conduction_offset_eV": 1.55, "work_of_separation_J_per_m2": 0.37, "shortest_distance_across_A": 2.72, "interface_dipole_eV": -1.46, "alignment": "straddling (type I), with the lower conduction edge in CuGaSe₂ and the higher valence edge in CuGaSe₂"}, "standard_errors": {"work_of_separation_J_per_m2": 0.01, "valence_offset_eV": 0.17, "conduction_offset_eV": 0.17, "interface_dipole_eV": 0.22, "shortest_distance_across_A": 0.09}, "definitions": {"valence_offset_eV": "The film's valence edge less the substrate's.", "conduction_offset_eV": "The film's conduction edge less the substrate's.", "work_of_separation_J_per_m2": "The energy to part the interface into two relaxed slabs, with the film still strained.", "shortest_distance_across_A": "The shortest distance between an atom of the substrate and one of the film.", "interface_dipole_eV": "How far joining raises the film's levels against the substrate's, from where a common vacuum level puts them.", "standard_errors": "Rough allowances for tied endings, a field in a slab, charge in r²SCAN's bands or a semimetal's gap on the k-mesh. They aren't statistical, and leave out the method's own error."}, "search": ["the learned potential PET-MAD, with D3's dispersion, relaxed 32 placings of 2 pairs of endings, and has a work of separation of 0.37 J/m² for this one", "CuGaSe₂ ends, before relaxing and in one cell of its face, in Se, Ga at 0.6 Å, Se at 1.3 Å, Ga at 1.9 Å", "KI ends, before relaxing and in one cell of its face, in KI, KI at 2.5 Å"], "other_endings": ["in the same DFT with CuGaSe₂ ending in Cu, Se at 0.6 Å, Cu at 1.2 Å, Se at 1.9 Å, which ranks 0.01 J/m² behind: valence offset −1.46 eV, conduction offset +1.88 eV, dipole −1.02 eV and work of separation 0.36 J/m², with a bare ionisation energy of 5.54 eV for CuGaSe₂ and I–Cu nearest across (its joined cell's furthest atom, of Cu, moved 1.14 Å)", "another pair of endings ties with the first, in this ranking or in the potential's alone, so its values could have come first"], "bonding": "shortest distance across 2.72 Å (I–Ga, the film's atom first); contacts within 1.17 times their covalent radii and 0.7 Å of both atoms' shortest: I–Ga 1.9 per nm² at 2.72–2.74 Å, K–Se 6.7 per nm² at 3.25–3.61 Å", "structure": {"cell_A": [[-2.797, 6.188, 0.0], [-13.986, -6.188, 0.0], [0.0, 0.0, 57.6]], "symbols": "Cu Se Cu Se Ga Se Ga Se Cu Se Cu Se Ga Se Ga Se Cu Se Cu Se Ga Se Ga Se Cu Se Cu Se Ga Se Ga Se Cu Se Cu Se Ga Se Ga Se Cu Se Cu Se Ga Se Ga Se Cu Se Cu Se Ga Se Ga Se Cu Se Cu Se Ga Se Ga Se Cu Se Cu Se Ga Se Ga Se Cu Se Cu Se Ga Se Ga Se Cu Se Cu Se Ga Se Ga Se Cu Se Cu Se Ga Se Ga Se Cu Se Cu Se Ga Se Ga Se Cu Se Cu Se Ga Se Ga Se Cu Se Cu Se Ga Se Ga Se K I K I K I K I K I K I K I K I K I K I K I K I K I K I K I K I K I K I K I K I K I K I K I K I", "substrate_atoms": 120, "positions_from_the_learned_potential_A": [[-5.67, 0.38, 7.85], [-7.37, 1.67, 7.16], [-5.92, 2.95, 8.45], [-4.09, -0.96, 8.75], [-8.31, 1.01, 9.25], [-9.77, 2.84, 10.0], [-5.59, -1.44, 10.6], [-7.0, 0.42, 11.23], [-5.6, 2.27, 11.84], [-6.97, 4.13, 12.46], [-2.8, -0.2, 13.09], [-9.79, 1.65, 13.69], [-8.39, 3.53, 14.33], [-4.22, 5.39, 14.96], [-5.59, 1.06, 15.58], [-6.99, 2.94, 16.22], [-5.59, 4.79, 16.83], [-9.77, 0.47, 17.45], [-8.39, 2.33, 18.08], [-4.2, 4.18, 18.68], [-5.59, -0.13, 19.32], [-7.01, 1.73, 19.95], [-5.59, 3.59, 20.57], [-4.2, -0.72, 21.21], [-8.39, 1.13, 21.82], [-9.77, 2.99, 22.44], [-5.59, -1.33, 23.07], [-6.99, 0.52, 23.67], [-5.59, 2.4, 24.31], [-7.01, 4.26, 24.94], [-2.8, -0.07, 25.56], [-9.79, 1.8, 26.19], [-8.44, 3.67, 26.79], [-4.19, 5.53, 27.42], [-5.57, 1.25, 28.11], [-7.03, 3.09, 28.63], [-2.86, -1.19, 29.28], [-9.84, 0.57, 30.02], [-8.56, 2.55, 30.43], [-4.23, 4.44, 31.09], [-14.07, -5.81, 7.85], [-1.78, 1.67, 7.16], [-14.31, -3.24, 8.45], [-15.28, -0.96, 8.75], [-2.71, 1.01, 9.25], [-4.17, 2.84, 10.0], [-2.79, 4.75, 10.6], [-1.4, 0.42, 11.23], [-13.99, -3.92, 11.84], [-15.36, -2.06, 12.46], [-13.99, -0.2, 13.09], [-4.2, 1.65, 13.69], [-2.8, 3.53, 14.33], [-12.61, -0.8, 14.96], [-13.99, -5.12, 15.58], [-1.4, 2.94, 16.22], [-13.99, -1.4, 16.83], [-4.17, 0.47, 17.45], [-2.8, 2.33, 18.08], [-12.59, -2.01, 18.68], [-2.8, 6.06, 19.32], [-1.42, 1.73, 19.95], [-13.99, -2.6, 20.57], [-15.38, -0.72, 21.21], [-2.8, 1.13, 21.82], [-4.17, 2.99, 22.44], [-2.8, 4.86, 23.07], [-1.4, 0.52, 23.67], [-13.99, -3.79, 24.31], [-15.41, -1.93, 24.94], [-13.99, -0.07, 25.56], [-4.19, 1.81, 26.21], [-2.78, 3.64, 26.89], [-12.56, -0.66, 27.44], [-13.84, -5.13, 28.09], [-15.23, -3.19, 28.63], [-13.89, -1.26, 29.4], [-4.27, 0.64, 30.05], [-3.2, 2.74, 29.9], [-12.52, -2.0, 31.21], [-11.27, 0.38, 7.85], [-12.97, 1.67, 7.16], [-8.71, -3.24, 8.45], [-9.69, -0.96, 8.75], [-13.9, 1.01, 9.25], [-12.57, -3.35, 10.0], [-11.18, -1.44, 10.6], [-12.59, 0.42, 11.23], [-11.19, 2.27, 11.84], [-9.77, -2.06, 12.46], [-8.39, -0.2, 13.09], [-12.59, -4.53, 13.69], [-11.19, -2.66, 14.33], [-7.01, -0.8, 14.96], [-11.19, 1.06, 15.58], [-9.79, -3.25, 16.22], [-8.39, -1.4, 16.83], [-15.36, 0.47, 17.45], [-11.19, -3.86, 18.08], [-6.99, -2.01, 18.68], [-11.19, -0.13, 19.32], [-12.61, 1.73, 19.95], [-8.39, -2.6, 20.57], [-9.79, -0.72, 21.21], [-13.99, 1.13, 21.82], [-12.57, -3.19, 22.44], [-11.19, -1.33, 23.07], [-12.59, 0.52, 23.67], [-11.19, 2.4, 24.31], [-9.81, -1.93, 24.94], [-8.39, -0.07, 25.56], [-12.58, -4.38, 26.2], [-11.2, -2.52, 26.81], [-6.95, -0.62, 27.41], [-11.12, 1.15, 28.09], [-9.71, -3.13, 28.58], [-8.38, -1.2, 29.27], [-15.37, 0.52, 30.03], [-11.17, -3.76, 30.38], [-7.03, -1.78, 31.14], [-8.75, 2.14, 50.31], [-7.35, -0.95, 50.44], [-5.02, 0.08, 48.05], [-6.42, 3.18, 48.01], [-8.75, 2.15, 45.57], [-7.36, -0.95, 45.57], [-5.03, 0.08, 43.11], [-6.42, 3.18, 43.11], [-8.75, 2.15, 40.64], [-7.36, -0.95, 40.64], [-5.03, 0.08, 38.18], [-6.42, 3.18, 38.18], [-8.78, 2.18, 35.91], [-7.38, -0.94, 35.69], [-4.85, -0.42, 33.13], [-7.27, 2.14, 32.78], [-13.41, 0.08, 50.31], [-12.01, -3.01, 50.44], [-9.68, -1.98, 48.05], [-11.08, 1.11, 48.01], [-13.42, 0.08, 45.57], [-12.02, -3.01, 45.57], [-9.69, -1.98, 43.11], [-11.09, 1.11, 43.11], [-13.42, 0.08, 40.64], [-12.02, -3.01, 40.64], [-9.69, -1.98, 38.18], [-11.09, 1.11, 38.18], [-13.53, 0.18, 35.74], [-11.96, -2.82, 35.8], [-9.89, -1.02, 33.01], [-12.57, 1.75, 32.59], [-4.08, 4.2, 50.31], [-2.69, 1.11, 50.44], [-14.34, -4.04, 48.05], [-15.74, -0.95, 48.01], [-4.09, 4.21, 45.57], [-2.69, 1.11, 45.57], [-14.35, -4.04, 43.11], [-15.75, -0.95, 43.11], [-4.09, 4.21, 40.64], [-2.69, 1.11, 40.64], [-14.35, -4.04, 38.18], [-15.75, -0.95, 38.18], [-3.98, 3.98, 35.82], [-2.73, 0.82, 35.57], [-13.88, -4.37, 33.16], [-15.61, -1.41, 33.7]], "relaxed_positions_A": [[-5.67, 0.38, 7.85], [-7.37, 1.67, 7.16], [-5.92, 2.95, 8.45], [-4.09, -0.96, 8.75], [-8.31, 1.01, 9.25], [-9.77, 2.84, 10.0], [-5.59, -1.44, 10.6], [-7.0, 0.42, 11.23], [-5.6, 2.27, 11.84], [-6.97, 4.13, 12.46], [-2.8, -0.2, 13.09], [-9.79, 1.65, 13.69], [-8.39, 3.53, 14.33], [-4.22, 5.39, 14.96], [-5.59, 1.06, 15.58], [-6.99, 2.94, 16.22], [-5.59, 4.79, 16.83], [-9.77, 0.47, 17.45], [-8.39, 2.33, 18.08], [-4.2, 4.18, 18.68], [-5.59, -0.13, 19.32], [-7.01, 1.73, 19.95], [-5.59, 3.59, 20.57], [-4.2, -0.72, 21.21], [-8.39, 1.13, 21.82], [-9.77, 2.99, 22.44], [-5.59, -1.33, 23.07], [-6.99, 0.52, 23.67], [-5.59, 2.4, 24.31], [-7.01, 4.26, 24.94], [-2.8, -0.07, 25.56], [-9.79, 1.8, 26.2], [-8.43, 3.67, 26.78], [-4.18, 5.51, 27.42], [-5.59, 1.25, 28.1], [-7.03, 3.09, 28.63], [-2.86, -1.18, 29.28], [-9.84, 0.57, 30.02], [-8.56, 2.55, 30.41], [-4.22, 4.46, 31.1], [-14.07, -5.81, 7.85], [-1.78, 1.67, 7.16], [-14.31, -3.24, 8.45], [-15.28, -0.96, 8.75], [-2.71, 1.01, 9.25], [-4.17, 2.84, 10.0], [-2.79, 4.75, 10.6], [-1.4, 0.42, 11.23], [-13.99, -3.92, 11.84], [-15.36, -2.06, 12.46], [-13.99, -0.2, 13.09], [-4.2, 1.65, 13.69], [-2.8, 3.53, 14.33], [-12.61, -0.8, 14.96], [-13.99, -5.12, 15.58], [-1.4, 2.94, 16.22], [-13.99, -1.4, 16.83], [-4.17, 0.47, 17.45], [-2.8, 2.33, 18.08], [-12.59, -2.01, 18.68], [-2.8, 6.06, 19.32], [-1.42, 1.73, 19.95], [-13.99, -2.6, 20.57], [-15.38, -0.72, 21.21], [-2.8, 1.13, 21.82], [-4.17, 2.99, 22.44], [-2.8, 4.86, 23.07], [-1.4, 0.52, 23.67], [-13.99, -3.79, 24.31], [-15.41, -1.93, 24.94], [-13.99, -0.07, 25.56], [-4.19, 1.81, 26.22], [-2.76, 3.64, 26.88], [-12.56, -0.67, 27.44], [-13.86, -5.13, 28.1], [-15.23, -3.19, 28.63], [-13.89, -1.25, 29.4], [-4.27, 0.65, 30.03], [-3.19, 2.75, 29.91], [-12.52, -2.0, 31.21], [-11.27, 0.38, 7.85], [-12.97, 1.67, 7.16], [-8.71, -3.24, 8.45], [-9.69, -0.96, 8.75], [-13.9, 1.01, 9.25], [-12.57, -3.35, 10.0], [-11.18, -1.44, 10.6], [-12.59, 0.42, 11.23], [-11.19, 2.27, 11.84], [-9.77, -2.06, 12.46], [-8.39, -0.2, 13.09], [-12.59, -4.53, 13.69], [-11.19, -2.66, 14.33], [-7.01, -0.8, 14.96], [-11.19, 1.06, 15.58], [-9.79, -3.25, 16.22], [-8.39, -1.4, 16.83], [-15.36, 0.47, 17.45], [-11.19, -3.86, 18.08], [-6.99, -2.01, 18.68], [-11.19, -0.13, 19.32], [-12.61, 1.73, 19.95], [-8.39, -2.6, 20.57], [-9.79, -0.72, 21.21], [-13.99, 1.13, 21.82], [-12.57, -3.19, 22.44], [-11.19, -1.33, 23.07], [-12.59, 0.52, 23.67], [-11.19, 2.4, 24.31], [-9.81, -1.93, 24.94], [-8.39, -0.07, 25.56], [-12.58, -4.39, 26.21], [-11.19, -2.53, 26.81], [-6.95, -0.62, 27.41], [-11.13, 1.15, 28.09], [-9.71, -3.13, 28.58], [-8.38, -1.2, 29.27], [-15.37, 0.52, 30.02], [-11.18, -3.76, 30.36], [-7.04, -1.78, 31.15], [-8.77, 2.12, 50.31], [-7.38, -0.97, 50.43], [-5.04, 0.06, 48.05], [-6.45, 3.16, 48.0], [-8.78, 2.13, 45.56], [-7.38, -0.97, 45.56], [-5.05, 0.06, 43.1], [-6.45, 3.16, 43.1], [-8.78, 2.13, 40.63], [-7.38, -0.97, 40.63], [-5.05, 0.06, 38.17], [-6.45, 3.16, 38.17], [-8.82, 2.16, 35.87], [-7.39, -0.95, 35.69], [-4.84, -0.43, 33.12], [-7.25, 2.14, 32.78], [-13.43, 0.06, 50.31], [-12.04, -3.03, 50.43], [-9.71, -2.0, 48.05], [-11.11, 1.09, 48.0], [-13.44, 0.06, 45.56], [-12.04, -3.03, 45.56], [-9.71, -2.0, 43.1], [-11.11, 1.09, 43.1], [-13.44, 0.06, 40.63], [-12.04, -3.03, 40.63], [-9.71, -2.0, 38.17], [-11.11, 1.09, 38.17], [-13.53, 0.18, 35.73], [-11.99, -2.84, 35.81], [-9.88, -1.02, 33.0], [-12.57, 1.74, 32.59], [-4.11, 4.18, 50.31], [-2.71, 1.09, 50.43], [-14.37, -4.06, 48.05], [-15.77, -0.97, 48.0], [-4.12, 4.19, 45.56], [-2.72, 1.09, 45.56], [-14.37, -4.06, 43.1], [-15.77, -0.97, 43.1], [-4.12, 4.19, 40.63], [-2.72, 1.09, 40.63], [-14.37, -4.06, 38.17], [-15.77, -0.97, 38.17], [-4.02, 3.96, 35.77], [-2.74, 0.81, 35.6], [-13.9, -4.4, 33.13], [-15.61, -1.44, 33.69]], "largest_force_eV_per_A": 0.022}, "notes_on_the_results": {"warnings": ["The joined cell has rearranged, moving an atom of I in KI by 1.7 Å, and another search could end elsewhere."]}, "run_times": ["structure search with the learned potential PET-MAD and D3 (168 atoms): 359 s on 16 vCPUs (AMD EPYC).", "r²SCAN+rVV10 potentials and edges of a bulk crystal in our DFT code, 2 runs (2 to 8 atoms): 4 to 7 s each on 16 vCPUs (AMD EPYC).", "HSE06 band edges of a bulk crystal in our DFT code, 2 runs (2 to 8 atoms): 7 to 14 s each on 16 vCPUs (AMD EPYC).", "r²SCAN+rVV10 relaxation of a slab in our DFT code, 5 runs (48 to 168 atoms): 72 to 1,307 s each on 16 vCPUs (Intel Xeon).", "r²SCAN+rVV10 single point of a slab in our DFT code, 5 runs (48 to 168 atoms): 77 to 1,281 s each on 16 vCPUs (Intel Xeon)."]}